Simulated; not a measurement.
{"property": "segregation of a dopant, solute or vacancy to a planar fault", "host": "GaN", "host_structure": "wurtzite", "fault": "I1 stacking fault on (0 0 0 1)", "guest": "Zn on a site of Ga, at a charge of −1", "series": ["Guests on sites of Ga at the I1 stacking fault on (0 0 0 1) in wurtzite GaN"], "definition": "A segregation energy is that of the cell with the guest at a site, less that with it at the reference, 11.3 Å from the fault's middle. A negative one means that the fault binds the guest. The cell has a uniform background of opposite charge, and no free carriers. The record is for this charge alone, which needn't be the stable one. The fault is polar: in r²SCAN an electron's potential energy steps by −0.092 eV across it, as the height rises towards the cation face. So a negative guest lies 0.092 eV higher anywhere below the fault, until free carriers screen the step. Its energies are shifted to count from the crystal on the other side, with the repeated cell's own field taken out. Every method takes r²SCAN's step, so they agree more than they otherwise would.", "method": "r²SCAN, with plane waves and PAW, in a fixed periodic cell of 216 sites, in which the faults lie 23 Å apart and the guest 11.0 Å from its images. The learned potential PET-MAD, which knows no charge, relaxed 24 starts, with the guest or its neighbours pushed off each site. r²SCAN relaxed every atom, from each ideal site, shaken and without symmetry. The plane waves faded out smoothly about a cutoff of 510 eV, with Gaussian smearing of 0.01 eV, and energies are taken to zero width. The k-mesh was 2×2×1, shifted off Γ. The DFT code's search for lower electronic states ran on each final structure, and included magnetic ones. HSE06 and PBEsol repeated the main sites as single points on r²SCAN's structures, at 480 and 480 eV. The structures were scaled by 1.000 for PBEsol, which brings the pure host to that functional's own volume. There is no spin–orbit coupling, and no vibration or temperature. Neighbours are listed out to 2.37 Å, or to 1.22 times the nearest one's distance if that is more.", "known_errors": "No segregation energy has been checked against a measurement. Wider or longer cells moved ten guests' energies by 0.003 eV (3%) on average, and at most by 0.019. A search with about three times the starts, and harder shakes, changed one of 32 cases drawn at random by over 0.01 eV: an interstitial H, by 0.08. None of those guests had a lone pair.", "segregation_energy_on_the_site_nearest_the_fault's_middle_eV": {"r2SCAN": 0.074, "HSE06": 0.075, "PBEsol": 0.073}, "agreement": "The methods agree on the sign. They span 0.002, or 3% of their mean size.", "lowest_site_near_the_fault": {"height_ang": 4.21, "segregation_energy_eV": {"r2SCAN": 0.0, "HSE06": -0.004, "PBEsol": 0.002}}, "sites": [{"height_ang": -0.98, "segregation_energy_eV": {"r2SCAN": 0.074, "HSE06": 0.075, "PBEsol": 0.073}, "r2SCAN": {"without_the_guest": {"stacking": "cubic", "neighbours_ang": "3 N at 1.946, 1 N at 1.955", "bader_charge_e": 1.66}, "neighbours_ang": "3 N at 2.018, 1 N at 2.027", "move_off_the_site_ang": 0.01, "bader_charge_e": 1.12, "gap_on_a_mesh_that_misses_the_band_edges_eV": 2.74}}, {"height_ang": 1.62, "segregation_energy_eV": {"r2SCAN": 0.002, "HSE06": 0.002, "PBEsol": 0.001}, "r2SCAN": {"without_the_guest": {"stacking": "hexagonal", "neighbours_ang": "3 N at 1.947, 1 N at 1.953", "bader_charge_e": 1.66}, "neighbours_ang": "3 N at 2.015, 1 N at 2.029", "move_off_the_site_ang": 0.0, "bader_charge_e": 1.11, "gap_on_a_mesh_that_misses_the_band_edges_eV": 2.79}}, {"height_ang": -3.57, "segregation_energy_eV": {"r2SCAN": 0.097}, "r2SCAN": {"without_the_guest": {"stacking": "hexagonal", "neighbours_ang": "3 N at 1.946, 1 N at 1.953", "bader_charge_e": 1.67}, "neighbours_ang": "4 N at 2.020", "move_off_the_site_ang": 0.01, "bader_charge_e": 1.12, "gap_on_a_mesh_that_misses_the_band_edges_eV": 2.72}}, {"height_ang": 4.21, "segregation_energy_eV": {"r2SCAN": 0.0, "HSE06": -0.004, "PBEsol": 0.002}, "r2SCAN": {"without_the_guest": {"stacking": "hexagonal", "neighbours_ang": "3 N at 1.946, 1 N at 1.953", "bader_charge_e": 1.67}, "neighbours_ang": "3 N at 2.019, 1 N at 2.024", "move_off_the_site_ang": 0.01, "bader_charge_e": 1.12, "gap_on_a_mesh_that_misses_the_band_edges_eV": 2.8}}, {"height_ang": 9.39, "segregation_energy_eV": {"r2SCAN": 0.0}, "r2SCAN": {"without_the_guest": {"stacking": "hexagonal", "neighbours_ang": "3 N at 1.946, 1 N at 1.953", "bader_charge_e": 1.67}, "neighbours_ang": "3 N at 2.019, 1 N at 2.024", "move_off_the_site_ang": 0.01, "bader_charge_e": 1.12, "gap_on_a_mesh_that_misses_the_band_edges_eV": 2.75}}, {"height_ang": -11.35, "role": "the reference", "stands_at_eV": 0.092, "r2SCAN": {"without_the_guest": {"stacking": "hexagonal", "neighbours_ang": "3 N at 1.946, 1 N at 1.953", "bader_charge_e": 1.67}, "neighbours_ang": "3 N at 2.019, 1 N at 2.024", "move_off_the_site_ang": 0.01, "bader_charge_e": 1.12, "gap_on_a_mesh_that_misses_the_band_edges_eV": 2.72}}], "clean_fault_r2SCAN": {"energy_mJ_per_m2": 25.0, "expansion_along_the_normal_ang": 0.005, "volume_for_each_site_ang3": 11.38}, "perfect_crystal_r2SCAN": {"space_group": "P6_3mc (186)", "unstrained_cell_to_which_the_indices_refer": {"a_ang": 3.184, "b_ang": 3.184, "c_ang": 5.184, "alpha": 90.0, "beta": 90.0, "gamma": 120.0}, "bulk_modulus_at_fixed_shape_and_sites_GPa": 197, "unstrained_gap_eV": 2.37}, "structures_r2SCAN": {"about": "The atoms are those nearest the guest, in Å from it, with z along the fault's normal.", "cell_ang": [[9.551, -5.514, 0.0], [0.0, 11.029, 0.0], [-1.592, 0.919, 23.334]], "at_a_height_of_-0.98_ang": ["Zn 0.000 0.000 0.000", "N 1.649 -0.952 -0.669", "N -1.649 -0.952 -0.669", "N 0.000 1.904 -0.669", "N 0.000 0.000 2.027", "Ga 0.000 -1.825 2.582", "Ga 1.580 0.912 2.582", "Ga -1.581 0.912 2.582", "Ga 1.593 -0.920 -2.580", "Ga -1.593 -0.920 -2.580", "Ga 0.000 1.839 -2.580", "Ga 1.578 2.752 -0.017", "Ga 3.173 -0.009 -0.017", "Ga -1.594 -2.743 -0.017", "Ga 1.594 -2.743 -0.017", "Ga -3.173 -0.009 -0.017", "Ga -1.578 2.752 -0.017", "N 0.000 0.000 -3.244"], "at_the_reference": ["Zn 0.000 0.000 0.000", "N -1.650 -0.953 -0.669", "N 1.650 -0.952 -0.669", "N 0.000 1.905 -0.669", "N 0.000 0.000 2.024", "Ga -1.580 -0.912 2.579", "Ga 1.580 -0.912 2.579", "Ga 0.000 1.825 2.579", "Ga -1.593 -0.920 -2.580", "Ga 1.593 -0.920 -2.580", "Ga 0.000 1.839 -2.580", "Ga 1.577 2.753 -0.015", "Ga 3.173 -0.010 -0.015", "Ga -1.595 -2.743 -0.015", "Ga 1.595 -2.743 -0.015", "Ga -3.173 -0.010 -0.015", "Ga -1.578 2.753 -0.015", "N 0.000 0.000 -3.243"]}, "run_times": ["r²SCAN relaxation of the perfect crystal, in the DFT code (4 atoms): 12 s on 8 vCPUs (AMD EPYC).", "r²SCAN relaxation of a fault, with single points of it and of the perfect crystal, in the DFT code, 2 runs (18 to 38 atoms): 34 to 127 s each on 16 vCPUs (AMD EPYC).", "a search of a guest's sites and forms on the learned potential PET-MAD (216 atoms): 108 s on 16 vCPUs (AMD EPYC).", "r²SCAN runs of the wide cell without a guest, in the DFT code, 2 runs (216 atoms): 22 to 105 s each on 16 vCPUs (AMD EPYC).", "r²SCAN relaxation and single point of a guest at one site, in the DFT code, 6 runs (216 atoms): 390 to 655 s each on 16 vCPUs (AMD EPYC, Intel Xeon).", "HSE06 single points on r²SCAN's structures, in the DFT code (216 atoms): 4,346 s on 32 vCPUs (AMD EPYC 9755).", "PBEsol search for the perfect crystal's volume, in the DFT code (4 atoms): 4 s on 8 vCPUs (AMD EPYC).", "PBEsol single points on r²SCAN's structures, in the DFT code, 4 runs (216 atoms): 193 to 329 s each on 16 vCPUs (AMD EPYC 9755, Intel Xeon 6975P-C)."]}